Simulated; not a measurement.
{"formula": "Ra3Sc2O5F2", "space_group": "I4/mmm", "property": "orbital make-up of the electronic states", "method": {"name": "r²SCAN, with Löwdin's projections of the states", "program": "our DFT code", "known_error": "In our tests on 61 crystals, our DFT code and VASP agreed within 0.05 eV on a centre and 1 point on a share nine times in ten, but another choice of orbitals often changes a share by 10 to 60% of itself, and typically moves a centre by 0.1 eV, or by 0.3 for an early metal's d and 0.7 for a metal's p."}, "notes": ["Our DFT code projects the states on free atoms' orbitals, made orthogonal by Löwdin's method, and our own script averages over energy, so counts and shares are approximate.", "A shell's centre is the mean energy of the middle 80% of its filled states, over all its element's atoms, and its marks are the means around their 10% and 90% points. Its count includes its share of the bonds, so a formally empty shell has one too.", "What a shell has below the lowest energy that is counted, as in the 2s bands of N, O and F, is left out, so its count can be short.", "Energies are from the valence-band top, and states are counted down to −12 eV. A shell may have gaps between its marks, so its centre is a mean and needn't be a level. Weight in a distant band can pull a mark far out, and the centre too.", "The shares of the highest filled and the lowest empty state are means over any states that are degenerate with them. Those within 0.3 eV can differ, since a flatter band nearby can outweigh that state.", "The empty d shell of Ra is projected on for the shares, and not for the counts.", "The d shells of Ra and Sc are wide enough to take in part of the neighbours' states, so their weight in the filled states can be too high.", "The values leave out spin–orbit coupling.", "The remaining notes are on the crystal's structure and ground state.", "Nearly all the compounds of Ra from which the hull is built are copies of like elements' compounds, so a missing competing phase is likelier than usual.", "The gap in r²SCAN is typically 20 to 30% too narrow, by our tests."], "caution": "Some of these results are doubtful; see the notes after them.", "structure": {"cell": {"a": 4.199, "c": 22.767}, "sites": [["Ra", "2a", 0, 0, 0], ["Ra", "4e", 0, 0, 0.1754], ["Sc", "4e", 0, 0, 0.4116], ["O", "2b", 0, 0, 0.5], ["O", "8g", 0, 0.5, 0.0995], ["F", "4e", 0, 0, 0.3037]], "relaxed_in": "r²SCAN", "starting_structure": "a guess, made by putting other elements into another crystal's structure, with its cell estimated from like compounds, by learned potentials and a fit to DFT's volumes"}, "values": {"filled_shells": {"Sc 3d": {"electrons_per_atom": 1.3, "centre_eV": -2.02, "lower_mark_eV": -4.7, "upper_mark_eV": -1.2}, "O 2p": {"electrons_per_atom": 5.2, "centre_eV": -1.44, "lower_mark_eV": -2.6, "upper_mark_eV": -0.4}, "F 2p": {"electrons_per_atom": 5.8, "centre_eV": -4.14, "lower_mark_eV": -4.4, "upper_mark_eV": -3.6}}, "shares_within_0.3_eV_of_the_valence_band_top_percent": {"O 2p": 93, "Ra 6d": 4, "Sc 3d": 1, "the rest": 3}, "shares_within_0.3_eV_of_the_conduction_band_bottom_percent": {"O 2p": 5, "Ra 6d": 5, "Sc 3d": 1, "F 2p": 1, "the rest": 87}, "shares_of_the_highest_filled_state_percent": {"O 2p": 96, "Ra 6d": 3, "the rest": 1}, "shares_of_the_lowest_empty_state_percent": {"O 2p": 3, "Ra 6d": 1, "Sc 3d": 1, "the rest": 94}}, "ground_state": {"method": "r²SCAN", "program": "our DFT code", "energy_above_hull_meV_per_atom": 0, "magnetic_order": "none"}, "notes_on_the_results": {"notes": ["The rest of the states lies in shells that aren't named, such as most elements' outer s, or in no orbital, as between the atoms. At the conduction-band bottom it is so large that the named shells are a poor description. Most metals' empty p shells aren't projected on, so their neighbours' counts and shares take in part of that weight."]}, "run_times": {"this_property": ["Our DFT code, r²SCAN single point with density of states, 2 runs (12 atoms, 6×6×6 k-mesh, 14×14×14 k-mesh for the density of states): 25 s each on 16 vCPUs (Intel Xeon).", "Of these, the runs added for the analysis of the shells (methods run: r²SCAN) used 6.7 vCPU-minutes.", "Of these, the runs added for the analysis of the band edges (methods run: r²SCAN) used 6.7 vCPU-minutes.", "A calculation may also rest on runs that weren't added for it."]}}